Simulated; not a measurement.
{"property": "segregation of a dopant, solute or vacancy to a planar fault", "host": "Rh", "host_structure": "fcc", "fault": "intrinsic stacking fault on (1 1 1)", "guest": "interstitial He", "series": ["Interstitials at the intrinsic stacking fault on (1 1 1) in fcc Rh"], "definition": "A segregation energy is that of the cell with the guest at a site, less that with it at the reference, 11.2 Å from the fault's middle. A negative one means that the fault binds the guest.", "method": "r²SCAN, with plane waves and PAW, in a fixed periodic cell of 132 sites, in which the faults lie 24 Å apart and the guest 9.3 Å from its images. The learned potential PET-MAD, which knows no charge, relaxed 12 starts, in the empty spheres near the fault and far from it. r²SCAN relaxed every atom from 6 starts, among them the potential's lowest forms, keeping each start's symmetry. The plane waves faded out smoothly about a cutoff of 450 eV, with Gaussian smearing of 0.2 eV, and energies are taken to zero width. It was relaxed on 4×4×1 k-points, and its energy is on 7×7×2. The DFT code's search for lower electronic states ran on each final structure, on the coarser mesh, and included magnetic ones. PBEsol and RPBE repeated the main sites as single points on r²SCAN's structures, at 360 and 360 eV. The structures were scaled by 0.995 for PBEsol and 1.014 for RPBE, which brings the pure host to that functional's own volume. There is no spin–orbit coupling, and no vibration or temperature. Neighbours are listed out to 3.28 Å, or to 1.22 times the nearest one's distance if that is more.", "known_errors": "These segregation energies haven't been checked against measurements. Wider or longer cells, or denser k-meshes, moved the energies of ten substitutional solutes in nonmagnetic elemental metals by 0.005 eV (5%) on average, and at most by 0.02. Larger cells weren't tried in compounds. A search with three times the starts and no symmetry changed one of 13 cases drawn at random, none of them an interstitial, by over 0.01 eV. That was Ni in TiN, by 0.06, which can leave its site in several directions. A metal's expansion is an estimate, corrected by the finer mesh's stress and a guessed stiffness, and can differ by 0.05 Å from its relaxed structure's.", "segregation_energy_on_the_lowest_site_found_in_the_fault's_own_layers_eV": {"r2SCAN": -0.212, "PBEsol": -0.147, "RPBE": -0.167}, "agreement": "The methods agree on the sign. They span 0.065, or 37% of their mean size.", "sites": [{"height_ang": -0.07, "segregation_energy_eV": {"r2SCAN": -0.132}, "r2SCAN": {"neighbours_ang": "1 Rh at 1.807, 2 Rh at 1.912, 2 Rh at 2.278, 1 Rh at 2.360, 1 Rh at 2.791, 2 Rh at 3.111", "bader_charge_e": -0.1, "segregation_on_the_coarser_mesh_eV": -0.141}}, {"height_ang": 1.02, "segregation_energy_eV": {"r2SCAN": -0.212, "PBEsol": -0.147, "RPBE": -0.167}, "r2SCAN": {"neighbours_ang": "3 Rh at 1.795, 3 Rh at 2.643, 3 Rh at 2.762, 3 Rh at 3.114", "bader_charge_e": -0.09, "segregation_on_the_coarser_mesh_eV": -0.212}}, {"height_ang": 2.47, "segregation_energy_eV": {"r2SCAN": 0.124}, "r2SCAN": {"neighbours_ang": "1 Rh at 1.707, 3 Rh at 1.945, 6 Rh at 3.017, 3 Rh at 3.201", "bader_charge_e": -0.09, "segregation_on_the_coarser_mesh_eV": 0.084}}, {"height_ang": 3.71, "segregation_energy_eV": {"r2SCAN": -0.007}, "r2SCAN": {"neighbours_ang": "3 Rh at 1.819, 3 Rh at 2.414, 1 Rh at 2.622, 3 Rh at 3.134", "bader_charge_e": -0.1, "segregation_on_the_coarser_mesh_eV": -0.002}}, {"height_ang": 9.15, "segregation_energy_eV": {"r2SCAN": 0.138}, "r2SCAN": {"neighbours_ang": "1 Rh at 1.737, 3 Rh at 1.909, 6 Rh at 3.072, 3 Rh at 3.181", "bader_charge_e": -0.1, "segregation_on_the_coarser_mesh_eV": 0.129}}, {"height_ang": -11.18, "role": "the reference", "stands_at_eV": 0.0, "r2SCAN": {"neighbours_ang": "1 Rh at 1.790, 2 Rh at 1.822, 2 Rh at 2.426, 1 Rh at 2.457, 1 Rh at 2.591, 2 Rh at 3.123, 1 Rh at 3.189", "bader_charge_e": -0.09}}], "relaxation_volume_at_the_reference_from_the_cell's_pressure_r2SCAN_ang3": 7.6, "clean_fault_r2SCAN": {"energy_mJ_per_m2": 248, "expansion_along_the_normal_ang": 0.0, "volume_for_each_site_ang3": 13.73}, "perfect_crystal_r2SCAN": {"space_group": "Fm-3m (225)", "unstrained_cell_to_which_the_indices_refer": {"a_ang": 3.801, "b_ang": 3.801, "c_ang": 3.801, "alpha": 90.0, "beta": 90.0, "gamma": 90.0}, "bulk_modulus_at_fixed_shape_and_sites_GPa": 281}, "structures_r2SCAN": {"about": "The atoms are those nearest the guest, in Å from it, with z along the fault's normal.", "cell_ang": [[8.063, -4.655, 0.0], [0.0, 9.311, 0.0], [0.0, 0.0, 24.144]], "at_a_height_of_1.02_ang": ["He 0.000 0.000 0.000", "Rh -1.553 -0.896 0.097", "Rh 1.553 -0.896 0.097", "Rh 0.000 1.793 0.097", "Rh 1.346 0.777 -2.137", "Rh 0.000 -1.555 -2.137", "Rh -1.346 0.777 -2.137", "Rh 1.344 0.776 2.285", "Rh 0.000 -1.552 2.285", "Rh -1.344 0.776 2.285", "Rh 2.696 1.557 0.089", "Rh 0.000 -3.113 0.089", "Rh -2.696 1.557 0.089", "Rh -2.707 -1.563 -2.158", "Rh 2.707 -1.563 -2.158", "Rh 0.000 3.126 -2.158", "Rh -2.711 -1.565 2.322", "Rh 2.711 -1.565 2.322", "Rh 0.000 3.130 2.322", "Rh 2.715 -3.135 0.091", "Rh -1.358 3.919 0.091", "Rh 0.000 0.000 4.471", "Rh -1.344 -0.776 -4.318", "Rh 1.344 -0.776 -4.318", "Rh 0.000 1.552 -4.318", "Rh 2.676 3.101 -2.135", "Rh 4.024 0.767 -2.135", "Rh -1.347 -3.869 -2.135", "Rh 1.347 -3.869 -2.135", "Rh -4.024 0.767 -2.135"], "at_the_reference": ["He 0.000 0.000 0.000", "Rh 0.837 0.483 1.506", "Rh -0.688 1.352 -1.009", "Rh 0.827 -1.271 -1.009", "Rh -0.602 -1.933 1.337", "Rh -1.974 0.445 1.337", "Rh -1.976 -1.141 -0.913", "Rh 2.104 1.215 -0.900", "Rh 2.106 -1.897 1.312", "Rh -0.590 2.772 1.312", "Rh -0.597 -0.345 -3.114", "Rh -0.596 -0.344 3.535", "Rh -0.605 -3.460 -0.897", "Rh -3.300 1.206 -0.897", "Rh 2.103 2.779 1.310", "Rh 3.458 0.432 1.310", "Rh 3.446 -1.111 -0.893", "Rh 0.761 3.539 -0.893", "Rh 0.758 1.984 -3.114", "Rh 2.097 -0.336 -3.114", "Rh -3.273 -1.890 1.306", "Rh 0.760 2.013 3.547", "Rh 2.123 -0.348 3.547", "Rh -1.960 3.562 -0.899", "Rh 2.105 -3.479 -0.899", "Rh 0.750 -2.695 -3.130", "Rh -1.959 1.997 -3.130", "Rh 0.760 -2.666 3.508", "Rh -1.929 1.991 3.508", "Rh 0.761 -4.217 1.307"]}, "run_times": ["r²SCAN relaxation of the perfect crystal, in the DFT code (1 atoms): 13 s on 8 vCPUs (AMD EPYC).", "r²SCAN relaxation of a fault, with single points of it and of the perfect crystal, in the DFT code (11 atoms): 267 s on 16 vCPUs (AMD EPYC).", "a search of a guest's sites and forms on the learned potential PET-MAD (132 atoms): 111 s on 16 vCPUs (AMD EPYC).", "r²SCAN runs of the wide cell without a guest, in the DFT code, 2 runs (132 atoms): 101 to 260 s each on 16 vCPUs (AMD EPYC).", "r²SCAN relaxation and single point of a guest at one site, in the DFT code, 6 runs (133 atoms): 2,171 to 3,270 s each on 16 vCPUs (AMD EPYC, Intel Xeon).", "PBEsol search for the perfect crystal's volume, in the DFT code (1 atoms): 7 s on 8 vCPUs (AMD EPYC).", "PBEsol single points on r²SCAN's structures, in the DFT code, 2 runs (133 atoms): 793 to 871 s each on 16 vCPUs (AMD EPYC).", "RPBE search for the perfect crystal's volume, in the DFT code (1 atoms): 8 s on 8 vCPUs (AMD EPYC).", "RPBE single points on r²SCAN's structures, in the DFT code, 2 runs (133 atoms): 736 to 886 s each on 16 vCPUs (AMD EPYC)."]}